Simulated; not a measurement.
{"capacitor": "A film of wurtzite Al₀.₆₇Sc₀.₃₃N (0001), 8 cation planes thick, at the polar bulk's lattice, between Al(111) electrodes, polarised upwards, with one N vacancy in the layer of cation plane 6", "model": "It's a periodic stack at 0 K, which starts as one domain with abrupt, coherent interfaces, though the search may move their outermost anions. One slab of the electrode joins the film's top to the next image's bottom, which shorts the capacitor. The cell's area is 55.3 Å², each plane has 6 of the film's cations, and the electrodes are strained onto it. The alloy is one ordered arrangement, with the same composition in every layer, and its rarer cations in zigzag chains of neighbours across the film, so its gap can differ from a random alloy's. Unless a change is named, the film starts stoichiometric, in whole bilayers. Polarisation is counted from the flat, layered form's, so it points to the metal-polar face.", "method": "Plane-wave PAW DFT in VASP 6.6.1 at 520 eV, with 3 irreducible k-points, Gaussian smearing of 0.15 eV and no spin. For each face the learned potential PET-MAD proposed structures, from a basin-hopping search of the registry and the outermost atoms' places, at one orientation of the electrode. Where it found several low ones, they were ranked by three DFT steps each, in a film of 6 cation planes whose middle was held as in the bulk. The whole stack's atoms and its third cell vector were then relaxed in r²SCAN+rVV10, with PET-MAD proposing the steps. Every other method is a single point on that structure. In that relaxed stack PET-MAD tried 6 anions to take. After three DFT steps its best starts had 0.00 eV, 0.06 eV and 0.02 eV (from the unrelaxed site) over the one that was relaxed in r²SCAN+rVV10, as a neutral cell. The defect repeats every 55 Å² (1.8×10¹⁴ cm⁻²), with its nearest image 5.6 Å away. A defect can trade electrons with the electrodes, and a charged one is then a sheet of charge, which can cost more than a dilute one would. The N goes to N₂ at 0 K, with no zero-point energy or correction of the molecule's binding. Where atoms took each other's sites, the defect is given where it ended. The emptied site is carried with the cation planes beside it. The bands' shifts are those of the electrostatic potential at the cations. A barrier is the distance from the Fermi level to the film's band edge, extrapolated to its outermost cations along the straight line of the electrostatic potential at its middle's atoms, whose slope is the field. In a polar (001) fluorite that line is fitted with a tail from each face, which falls to 31% a plane, so its field is the one that the middle would have without the faces' distortions. r²SCAN+rVV10's edges are those of a crystal that repeats the film's middle, on a Γ-centred mesh and without spin–orbit coupling. A layer's offset is null where it lacks a fifth or more of the bulk's anions.", "known_errors": "These energies have no measured values to be checked against. Faces of nearly the same energy can have very different barriers, and the search can miss a lower one. Between HfO₂, Hf₀.₅Zr₀.₅O₂ and ZrO₂ on one electrode, beyond the usual shift between those films, 30% of the barriers differed by over 0.25 eV (14% of their mean), and the worst by 2.5 eV, which can reverse the change on switching. So such a difference may come from the face that was found, and not from the film or electrode.", "numerical_checks": "The relaxation took 6 DFT points, and left a largest force of 0.016 eV/Å. A single point with spin ended with no moment over 0.05 µB.", "the_film's_bulk": {"lattice": "stress-free", "atoms_in_its_cell": 12, "that_cell's_r²SCAN+rVV10_edges_A": [5.636, 5.657, 4.96], "angles_deg": [90.0, 90.0, 119.9], "gaps_eV": {"r²SCAN+rVV10": 3.28, "PBEsol": 2.8, "LDA": 2.75, "RPBE": 2.94, "TASK": 3.93, "HSE06": 4.2}, "the_polar_phase's_r²SCAN+rVV10_polarisation_across_the_film_uC_per_cm2": 106.3, "its_PBEsol_optical_permittivity": 5.7}, "the_electrodes": {"crystal": "fcc Al", "face": "Al(111)", "r²SCAN+rVV10_bulk_a_b_c_A": [3.984, 3.984, 3.984], "principal_strains_to_fit_the_film_percent": [0.5, 0.0], "atomic_planes": 5, "atoms_in_its_first_plane": {"Al": 8}}, "energy_to_make_it_eV": {"r²SCAN+rVV10": 4.9, "PBEsol": 4.36, "LDA": 4.79, "RPBE": 3.89, "the_methods_agree_in_sign": "yes", "PBEsol_on_a_finer_k-mesh": 4.43}, "without_the_defect": {"outcome": "It stays polar, with 101% of the bulk's polarisation across its middle.", "r²SCAN+rVV10_barriers_at_the_bottom_and_top_eV": {"for_electrons": [0.99, 1.13], "for_holes": [2.35, 2.22]}, "r²SCAN+rVV10_upward_field_MV_per_cm": 0.8}, "r²SCAN+rVV10_surroundings": {"the_emptied_site": {"height_above_the_bottom_cation_plane_A": 11.8, "its_nearest_atoms_before_A": "Al 1.87; Al 1.88; Al 1.88; Sc 2.09", "and_after_A": "Al 1.89; Al 1.91; Al 1.91; Sc 2.09; N 2.92; N 2.96; N 2.98; N 2.98"}, "electrons_that_the_electrode's_own_atoms_gain_at_the_bottom_and_top_by_Bader": [0.19, 0.12], "cation_planes_from_the_bottom": {"height_A": [0.0, 2.48, 4.95, 7.42, 9.88, 12.37, 14.86, 17.41], "cations'_offset_above_their_layer's_anions_A": [0.45, 0.47, 0.47, 0.47, 0.46, 0.52, 0.56, 0.61], "that_offset_in_the_bulk_A": [0.5, 0.5, 0.5, 0.5, 0.5, 0.5, 0.5, 0.5], "states_at_the_Fermi_level_per_eV_and_cation": [0.043, 0.0052, 0.0011, 0.00061, 0.0009, 0.0036, 0.0093, 0.062], "cations'_mean_Bader_charge_e": [2.22, 2.23, 2.23, 2.23, 2.12, 2.07, 2.22, 2.01], "that_offset_without_the_defect_A": [0.49, 0.51, 0.51, 0.51, 0.51, 0.5, 0.5, 0.54], "the_defect's_shift_of_the_bands_against_the_Fermi_level_eV": [-0.1, -0.22, -0.38, -0.55, -0.7, -0.88, -0.43, -0.12]}}, "r²SCAN+rVV10_structure": {"formula": "Sc16N47Al72", "cell_A": [[5.636, 0.0, 0.0], [0.0, 9.81, 0.0], [-2.664, 2.617, 32.277]], "only_these_atoms_are_printed": "those within 4.5 Å of the defect", "the_emptied_site_x_y_z_A": [2.87, 8.06, 11.8], "atoms_x_y_z_A": "N 1.76 6.70 9.34; N 4.57 8.03 9.35; N 4.82 4.92 9.51; N 2.00 9.80 9.62; Sc 2.72 4.90 9.79; Sc 5.52 0.03 9.80; Al 5.62 6.59 9.90; Al 2.80 8.12 9.91; Al 2.80 1.71 9.94; N 0.06 6.74 11.77; N 2.85 1.82 11.81; N 2.63 4.94 11.97; N 5.42 0.04 11.98; Sc 1.90 0.05 12.26; Sc 4.73 4.93 12.29; Al 1.81 6.58 12.39; Al 4.69 8.16 12.40; Al 4.63 1.73 12.43; N 1.74 6.77 14.24; N 4.54 8.05 14.25; N 2.01 0.05 14.34; N 4.83 4.95 14.39; Sc 5.55 0.05 14.75; Sc 2.74 4.96 14.77; Al 5.60 6.61 14.90; Al 2.77 8.20 14.90"}, "notes_on_the_results": {"doubts": ["In this stack, the bottom electrode's plane 1, counted from the film, rearranged, with atoms 0.4 Å (rms) from its crystal's sites.", "In the capacitor that it's compared with, the bottom electrode's plane 1, counted from the film, rearranged, with atoms 0.4 Å (rms) from its crystal's sites."]}, "run_times": ["r²SCAN+rVV10 relaxation of the film's bulk crystal in VASP (12 atoms): 1,844 s on 32 vCPUs (AMD EPYC).", "r²SCAN+rVV10, PBEsol, LDA, RPBE, TASK band edges of the film's bulk crystal in VASP (12 atoms): 82 s on 32 vCPUs (Intel Xeon).", "HSE06 band edges of the film's bulk crystal in VASP (12 atoms): 927 s on 32 vCPUs (AMD EPYC).", "r²SCAN+rVV10 Berry phases and PBEsol optical permittivity of the film's bulk crystal in VASP (12 atoms): 672 s on 32 vCPUs (AMD EPYC).", "r²SCAN+rVV10 relaxation of an electrode's bulk crystal in VASP (4 atoms): 194 s on 16 vCPUs (AMD EPYC).", "r²SCAN+rVV10 relaxation and single points of a molecule in VASP (2 atoms): 178 s on 16 vCPUs (AMD EPYC).", "search for an interface's structure with the learned potential PET-MAD, 2 runs (88 atoms): 438 to 482 s each on 32 vCPUs (Intel Xeon).", "first relaxation of a capacitor with the learned potential PET-MAD, 6 runs (112 to 136 atoms): 15 to 31 s each on 8 vCPUs (AMD EPYC, Intel Xeon).", "r²SCAN+rVV10 relaxation of a capacitor in VASP, with steps from PET-MAD, 10 runs (112 to 136 atoms): 812 to 2,783 s each on 32 vCPUs (AMD EPYC, Intel Xeon).", "search for a defect's site with the learned potential PET-MAD (136 atoms): 64 s on 32 vCPUs (AMD EPYC).", "r²SCAN+rVV10 single point of a capacitor in VASP, with Bader charges by critic2, 2 runs (135 to 136 atoms): 701 to 889 s each on 32 vCPUs (AMD EPYC).", "PBEsol, LDA, RPBE single points of a capacitor in VASP, 2 runs (135 to 136 atoms): 631 to 767 s each on 32 vCPUs (AMD EPYC, Intel Xeon).", "PBEsol single point of a capacitor in VASP, 2 runs (135 to 136 atoms): 477 to 625 s each on 32 vCPUs (AMD EPYC, Intel Xeon).", "r²SCAN+rVV10 single point of a capacitor with spin in VASP, 2 runs (135 to 136 atoms): 1,190 to 1,771 s each on 32 vCPUs (AMD EPYC, Intel Xeon).", "TASK single point of a capacitor in VASP (136 atoms): 753 s on 32 vCPUs (AMD EPYC).", "r²SCAN+rVV10 band edges and Berry phase of a crystal that repeats the film's middle in VASP (12 atoms): 106 s on 32 vCPUs (AMD EPYC)."]}